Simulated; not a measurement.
{"formula": "Ba8Hf3Sb4O24", "space_group": "I4/mmm", "property": "surface energy and band edges", "of": {"face": "(0 0 1)", "terminations": ["4 Ba, with 3 O at 0.10 Å beneath it as cut", "HfSb2O8, with 4 Ba at 1.97 Å beneath it as cut"]}, "method": {"name": "r²SCAN on a slab", "program": "dft"}, "notes": ["The cut breaks 23.5 Ba–O (2.77 to 2.95 Å), 2.9 Sb–O (2.07 Å) and 1.5 Hf–O (2.07 Å) bonds per nm², for the two new faces together.", "The slab's two sides differ, so its energy and stress are their means, and any pair of numbers is in the order of the terminations.", "The slab is bare and stoichiometric. A learned potential (PET-OMat) chose its cut.", "The values leave out spin–orbit coupling.", "The remaining notes are on the crystal's structure and ground state.", "The gap in r²SCAN is typically 20 to 30% too narrow, by our tests."], "caution": "Some of these results are doubtful; see the notes after them.", "values": {"mean_surface_energy_J_per_m2": null, "ionisation_energy_eV": null, "electron_affinity_eV": null}, "structure": {"cell": {"a": 8.256, "c": 16.635}, "sites": [["Ba", "16m", 0.2336, 0.2336, 0.3816], ["Hf", "2a", 0, 0, 0], ["Hf", "4d", 0, 0.5, 0.25], ["Sb", "4c", 0, 0.5, 0], ["Sb", "4e", 0, 0, 0.2424], ["O", "4e", 0, 0, 0.1247], ["O", "4e", 0, 0, 0.3575], ["O", "8g", 0, 0.5, 0.1243], ["O", "8i", 0.2518, 0, 0], ["O", "8j", 0.2298, 0.5, 0], ["O", "16n", 0, 0.2468, 0.2436]], "relaxed_in": "r²SCAN", "starting_structure": "a guess, made by putting other elements into another crystal's structure, and relaxing or resizing it with learned potentials", "slab": {"atoms": 117, "thickness_A": 25.0, "surface_cell": {"a": 8.26, "b": 8.26, "gamma": 90.0}}}, "ground_state": {"method": "r²SCAN", "program": "dft", "energy_above_hull_meV_per_atom": 0, "magnetic_order": "none"}, "notes_on_the_results": {"notes": ["Those differ slightly, which adds to the error of any difference between the runs, and can by itself fail a check.", "As cut, the slab has an electric field inside, from a polar cut or from charge that passes between its sides, and it wasn't relaxed. Another termination of this face needn't have one. Such a field tilts a slab's levels, and makes its energy depend on its thickness. So its figures are unreliable, and none is given as a value."], "on_the_method": {"known_error": "None applies, since it gives no value."}}, "run_times": {"this_property": ["The learned potential PET-OMat, first guess at the structure, which DFT may not use (39 atoms): 11 s on 4 vCPUs (AMD EPYC).", "The learned potential PET-OMat, screening and relaxations of candidate slabs, 6 runs: from 93 s (at most 128 atoms, 1 face) to 9.6 min (at most 128 atoms, 7 faces) on 16 vCPUs, summing to 27 min.", "r²SCAN single point, 22 runs: from 27 s (78 atoms, 6 k-points, cell with vacuum) to 21 min (117 atoms, 42 k-points, cell with vacuum) on 16 vCPUs, summing to 88 min.", "r²SCAN single point, 6 runs (39 atoms): from 35 s (3×3×3 k-mesh) to 46 s (20 k-points) on 4 vCPUs, summing to 4.1 min.", "r²SCAN relaxation in a fixed cell, 4 runs (4 k-points, cell with vacuum): from 95 s (78 atoms, 9 steps) to 12 min (117 atoms, 21 steps) on 16 vCPUs, summing to 21 min.", "r²SCAN single point with band energies, 2 runs (cell with vacuum): 6.5 min (117 atoms, 12 k-points, bands at 17 k-points) and 16 min (195 atoms, 4 k-points, bands at 12 k-points) on 16 vCPUs (Intel Xeon).", "r²SCAN single point with band energies (39 atoms, 16 k-points, bands at 1 k-point): 24 s on 4 vCPUs (AMD EPYC).", "HSE06 single point with band energies (39 atoms, 16 k-points, bands at 1 k-point): 34 s on 16 vCPUs (Intel Xeon).", "HSE06 single point, 2 runs (4 k-points, cell with vacuum): 3.1 min (78 atoms) and 4.5 min (117 atoms) on 16 vCPUs.", "r²SCAN single point, 2 runs (117 atoms, cell with vacuum): 5.4 min (9 k-points) and 22 min (49 k-points) on 16 vCPUs (Intel Xeon).", "Together these used 52 vCPU-hours.", "These runs were for 7 cuts of its faces together."]}}